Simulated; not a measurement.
{"material": "I-42m Cu₂CdSiTe₄(001) on Fm-3m GeTe(100)", "family": "junctions of semiconductors and insulators", "design": {"substrate": "GeTe Fm-3m", "film": "Cu2CdSiTe4", "fit": 1}, "method": "One abrupt interface between two stoichiometric slabs in vacuum, at 0 K, with the film strained to the substrate. Indices are on the axes of each space group's standard setting. Each crystal was relaxed beforehand in r²SCAN+rVV10 in VASP. The learned potential PET-MAD ranked its faces and endings, and with D3 chose the arrangement, and but for magnetic metals and some other magnets set the film's thinning and inner displacements and each slab's far face, which DFT holds as they are. r²SCAN+rVV10 in our DFT code (PAW, 480 eV, dipole correction) relaxed up to 6 Å on each side of the interface, and the same atoms of each slab alone, for up to three pairs of endings. The values are those of the pair with the highest work of separation less the cost of its two cuts, which is the potential's less what the bare slabs gain in DFT. Band edges are those of the unstrained bulk crystals in HSE06, plus any spin–orbit shift from r²SCAN in VASP, lined up by the atoms' potentials in each slab's middle, and followed to the interface along any field there.", "check_against_measurements": {"summary": "The valence offsets were compared with published measurements on 103 pairs, whatever face was measured, and the conduction offsets on 40, many of them derived from measured gaps. They were 0.91 and 0.93 eV off (root mean square). Half of the valence offsets were within 0.38 eV, but 19 missed by over 1 eV, and the worst by 3.9 eV. Sorted afterwards, those with a face that is said to be made neutral by a partly filled plane, or with a warning of a field, did no better than predicting no change, and those with a gap of over 6 eV were about 1.2 eV off. The work and the dipole are unchecked. About a fifth of the library was added after this comparison: most of its magnets, ordered alloys and semimetals, every crystal of over 24 atoms, and those with Pr, Nd or a noble gas.", "properties": {"valence offset": {"bar": "missed, with a mean error in a change of 0.92 eV, against a bar of 0.35 and 1.76 for predicting no change", "least_change_taken_as_resolved": "0.95 eV"}, "conduction offset": {"bar": "missed, with a mean error in a change of 0.70 eV, against a bar of 0.35 and 1.42 for predicting no change", "least_change_taken_as_resolved": "0.95 eV"}}}, "warnings": ["Spin–orbit coupling may close or invert GeTe's gap, which these edges don't allow for, so they may be out by a few tenths of an eV.", "Nothing tests how far the two crystals would react in time, or whether this interface could be grown. Other faces, endings or oxygen contents can give very different values."], "caution": "Some of these results are doubtful; see the notes after them.", "substrate": {"formula": "GeTe", "space_group": "Fm-3m", "lattice_lengths_A": [5.945, 5.945, 5.945], "face": "(100)", "cells_in_the_ending": 1, "outer_planes_before_relaxing": "GeTe, GeTe at 3.0 Å", "on_the_relaxed_bare_face": "each element's outermost atom lies at a depth of 0.0 Å for Te and 0.2 Å for Ge", "hse06_gap_eV": 0.28, "r2scan_rvv10_gap_without_spin_orbit_coupling_eV": 0.12, "spin_orbit_coupling_included": true, "bare_ionisation_energy_eV": 4.33, "bare_electron_affinity_eV": 4.04}, "film": {"formula": "Cu2CdSiTe4", "space_group": "I-42m", "lattice_lengths_A": [6.119, 6.119, 11.788], "face": "(001)", "cells_in_the_ending": 1, "outer_planes_before_relaxing": "Cu, Te₂ at 1.4 Å, CdSi at 2.9 Å (the cut goes through a plane of Cu₂, and leaves it partly filled, with Cu)", "on_the_relaxed_bare_face": "each element's outermost atom lies at a depth of 0.0 Å for Cu, 0.0 Å for Te, 1.6 Å for Cd and 1.7 Å for Si", "note": "The lattice lengths are the unstrained crystal's, and the bare levels the strained film's.", "hse06_gap_eV": 1.14, "r2scan_rvv10_gap_without_spin_orbit_coupling_eV": 0.75, "spin_orbit_coupling_included": true, "bare_ionisation_energy_eV": 4.79, "bare_electron_affinity_eV": 3.65}, "fit": "1 cell of Cu₂CdSiTe₄(001) on 2 of GeTe(100), with [100] along [001], in 35.3 Å² and 64 atoms; the film is strained by −2.9% and −2.9% in the plane and +3.8% along its normal", "values": {"valence_offset_eV": -0.44, "conduction_offset_eV": 0.42, "work_of_separation_J_per_m2": 0.57, "shortest_distance_across_A": 2.59, "interface_dipole_eV": 0.03, "alignment": "straddling (type I), with the lower conduction edge in GeTe and the higher valence edge in GeTe"}, "standard_errors": {}, "definitions": {"valence_offset_eV": "The film's valence edge less the substrate's.", "conduction_offset_eV": "The film's conduction edge less the substrate's.", "work_of_separation_J_per_m2": "The energy to part the interface into two relaxed slabs, with the film still strained.", "shortest_distance_across_A": "The shortest distance between an atom of the substrate and one of the film.", "interface_dipole_eV": "How far joining raises the film's levels against the substrate's, from where a common vacuum level puts them."}, "search": ["the learned potential PET-MAD, with D3's dispersion, relaxed 32 placings, and has a work of separation of 0.53 J/m² for this one", "GeTe ends, before relaxing and in one cell of its face, in GeTe, GeTe at 3.0 Å", "Cu₂CdSiTe₄ ends, before relaxing and in one cell of its face, in Cu, Te₂ at 1.4 Å, CdSi at 2.9 Å (the cut goes through a plane of Cu₂, and leaves it partly filled, with Cu)"], "other_endings": [], "bonding": "shortest distance across 2.59 Å (Cu–Ge, the film's atom first); contacts within 1.17 times their covalent radii and 0.7 Å of both atoms' shortest: Cu–Ge 2.8 per nm² at 2.59 Å, Cu–Te 5.7 per nm² at 2.76–2.82 Å", "structure": {"cell_A": [[4.204, 4.204, 0.0], [-4.204, 4.204, 0.0], [0.0, 0.0, 60.48]], "symbols": "Ge Te Ge Te Ge Te Ge Te Ge Te Ge Te Ge Te Ge Te Ge Te Ge Te Ge Te Ge Te Ge Te Ge Te Ge Te Ge Te Cu Te Te Cd Si Te Te Cu Cu Te Te Cd Si Te Te Cu Cu Te Te Cd Si Te Te Cu Cu Te Te Cd Si Te Te Cu", "substrate_atoms": 32, "positions_from_the_learned_potential_A": [[2.1, 2.27, 7.65], [0.0, 8.29, 7.48], [-0.0, 0.09, 10.31], [-2.1, 6.2, 10.43], [2.1, 2.1, 13.45], [0.0, 0.0, 13.45], [0.0, 0.0, 16.43], [2.1, 2.1, 16.43], [2.1, 2.1, 19.4], [0.0, 0.0, 19.4], [0.0, 0.0, 22.37], [2.1, 2.1, 22.37], [1.98, 2.1, 25.41], [0.05, 0.05, 25.36], [0.04, 8.16, 28.23], [-2.04, 6.32, 28.38], [-2.1, 2.27, 7.65], [0.0, 4.08, 7.48], [-0.0, 4.3, 10.31], [2.1, 6.2, 10.43], [2.1, 6.31, 13.45], [0.0, 4.2, 13.45], [-0.0, 4.2, 16.43], [2.1, 6.31, 16.43], [2.1, 6.31, 19.4], [-0.0, 4.2, 19.4], [-0.0, 4.2, 22.37], [2.1, 6.31, 22.37], [2.12, 6.16, 25.43], [0.06, 4.23, 25.38], [-0.21, 4.22, 28.23], [-2.04, 2.1, 28.3], [0.08, 5.83, 53.0], [-2.31, 6.07, 52.98], [2.47, 5.59, 52.98], [-2.02, 3.73, 51.42], [2.18, 3.72, 51.29], [0.21, 3.74, 49.69], [-0.06, 7.92, 49.69], [0.07, 1.63, 48.27], [0.07, 5.83, 48.27], [2.17, 5.99, 46.85], [-2.03, 5.66, 46.85], [2.18, 3.72, 45.21], [-2.02, 3.73, 45.21], [0.24, 7.93, 43.57], [-0.08, 3.73, 43.58], [0.07, 5.83, 42.15], [0.07, 1.63, 42.16], [-2.03, 5.99, 40.73], [2.17, 5.66, 40.73], [-2.02, 3.72, 39.1], [2.18, 3.73, 39.1], [0.24, 3.73, 37.46], [-0.08, 7.93, 37.46], [0.07, 1.63, 36.04], [0.07, 5.83, 36.04], [2.17, 6.01, 34.63], [-2.03, 5.68, 34.61], [2.14, 3.77, 32.98], [-2.03, 3.74, 32.98], [0.22, 7.68, 31.41], [-0.1, 3.74, 31.32], [0.08, 1.45, 30.09]], "relaxed_positions_A": [[2.1, 2.27, 7.65], [0.0, 8.29, 7.48], [-0.0, 0.09, 10.31], [-2.1, 6.2, 10.43], [2.1, 2.1, 13.45], [0.0, 0.0, 13.45], [0.0, 0.0, 16.43], [2.1, 2.1, 16.43], [2.1, 2.1, 19.4], [0.0, 0.0, 19.4], [0.0, 0.0, 22.37], [2.1, 2.1, 22.37], [1.93, 2.08, 25.44], [0.05, -0.06, 25.32], [-0.14, 8.34, 28.18], [-2.08, 6.24, 28.4], [-2.1, 2.27, 7.65], [0.0, 4.08, 7.48], [-0.0, 4.3, 10.31], [2.1, 6.2, 10.43], [2.1, 6.31, 13.45], [0.0, 4.2, 13.45], [0.0, 4.2, 16.43], [2.1, 6.31, 16.43], [2.1, 6.31, 19.4], [0.0, 4.2, 19.4], [0.0, 4.2, 22.37], [2.1, 6.31, 22.37], [2.0, 6.25, 25.41], [0.04, 4.16, 25.39], [-0.22, 4.17, 28.25], [-2.02, 1.99, 28.35], [0.08, 5.87, 53.02], [-2.31, 6.11, 52.99], [2.47, 5.63, 52.99], [-2.02, 3.77, 51.43], [2.18, 3.77, 51.3], [0.21, 3.79, 49.7], [-0.06, 7.96, 49.7], [0.07, 1.67, 48.28], [0.07, 5.88, 48.29], [2.17, 6.03, 46.86], [-2.03, 5.71, 46.86], [2.18, 3.77, 45.23], [-2.02, 3.77, 45.23], [0.24, 7.97, 43.59], [-0.08, 3.77, 43.59], [0.07, 5.87, 42.17], [0.07, 1.67, 42.17], [-2.03, 6.03, 40.74], [2.17, 5.71, 40.75], [-2.02, 3.77, 39.11], [2.18, 3.77, 39.11], [0.24, 3.77, 37.47], [-0.08, 7.98, 37.47], [0.07, 1.67, 36.05], [0.07, 5.88, 36.05], [2.17, 6.05, 34.64], [-2.03, 5.73, 34.63], [2.19, 3.8, 33.0], [-2.03, 3.78, 33.0], [0.24, 7.74, 31.39], [-0.08, 3.84, 31.37], [0.08, 1.56, 30.18]], "largest_force_eV_per_A": 0.031}, "notes_on_the_results": {"known_limit": "Our DFT code often warns that a k-mesh, which is shifted off Γ, lacks the crystal's symmetry. For 107 bulk crystals with that warning, the HSE06 gaps were within 0.1 eV of VASP's. Its effect on the slabs is untested. ", "warnings": ["Cu₂CdSiTe₄'s bare levels, and so the dipole, are those of its partly filled plane, and may be far from a real surface's. So may the line-up, where the crystals hardly bond.", "Alone, the slab of Cu₂CdSiTe₄ has rearranged, moving an atom of Cu by 1.4 Å. Its bare levels are that slab's, and the work is measured against it."]}, "run_times": ["structure search with the learned potential PET-MAD and D3 (64 atoms): 105 s on 16 vCPUs (AMD EPYC).", "r²SCAN+rVV10 potentials and edges of a bulk crystal in our DFT code, 2 runs (2 to 8 atoms): 3 to 8 s each on 16 vCPUs (AMD EPYC).", "HSE06 band edges of a bulk crystal in our DFT code, 2 runs (2 to 8 atoms): 5 to 15 s each on 16 vCPUs (AMD EPYC).", "r²SCAN+rVV10 relaxation of a slab in our DFT code, 3 runs (32 to 64 atoms): 43 to 463 s each on 16 vCPUs (AMD EPYC, Intel Xeon).", "r²SCAN+rVV10 single point of a slab in our DFT code, 3 runs (32 to 64 atoms): 20 to 152 s each on 16 vCPUs (AMD EPYC, Intel Xeon)."]}